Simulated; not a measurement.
{"material": "Pnma BaBr₂(001) on P3₁21 GeO₂(10-10)", "family": "junctions of semiconductors and insulators", "design": {"substrate": "GeO2 P3_121", "film": "BaBr2", "fit": 1}, "method": "One abrupt interface between two stoichiometric slabs in vacuum, at 0 K, with the film strained to the substrate. Indices are on the axes of each space group's standard setting. Each crystal was relaxed beforehand in r²SCAN+rVV10 in VASP. The learned potential PET-MAD ranked its faces and endings, and with D3 chose the arrangement, and but for magnetic metals and some other magnets set the film's thinning and inner displacements and each slab's far face, which DFT holds as they are. r²SCAN+rVV10 in our DFT code (PAW, 480 eV, dipole correction) relaxed up to 6 Å on each side of the interface, and the same atoms of each slab alone, for up to three pairs of endings. The values are those of the pair whose joined cell has the lowest energy in that DFT, once their unlike far faces are allowed for. The joined cells have the same atoms, and what one far face costs more than another is taken from single points of the same method, on slabs as wide as one repeat of the ending, which have those far faces, as the potential relaxed them, under the same top. Band edges are those of the unstrained bulk crystals in HSE06, plus any spin–orbit shift, lined up by the atoms' potentials in each slab's middle, and followed to the interface along any field there. The spin–orbit shifts of GeO₂ and BaBr₂ are from r²SCAN in VASP.", "check_against_measurements": {"summary": "The valence offsets were compared with published measurements on 103 pairs, whatever face was measured, and the conduction offsets on 40, many of them derived from measured gaps. They were 0.91 and 0.93 eV off (root mean square). Half of the valence offsets were within 0.38 eV, but 19 missed by over 1 eV, and the worst by 3.9 eV. Sorted afterwards, those with a face that is said to be made neutral by a partly filled plane, or with a warning of a field, did no better than predicting no change, and those with a gap of over 6 eV were about 1.2 eV off. The work and the dipole are unchecked. About a fifth of the library was added after this comparison: most of its magnets, ordered alloys and semimetals, every crystal of over 24 atoms, and those with Pr, Nd or a noble gas.", "properties": {"valence offset": {"bar": "missed, with a mean error in a change of 0.92 eV, against a bar of 0.35 and 1.76 for predicting no change", "least_change_taken_as_resolved": "0.95 eV"}, "conduction offset": {"bar": "missed, with a mean error in a change of 0.70 eV, against a bar of 0.35 and 1.42 for predicting no change", "least_change_taken_as_resolved": "0.95 eV"}}}, "warnings": ["Nothing tests how far the two crystals would react in time, or whether this interface could be grown. Other faces, endings or oxygen contents can give very different values."], "caution": "Some of these results are doubtful; see the notes after them.", "substrate": {"formula": "GeO2", "space_group": "P3_121", "lattice_lengths_A": [4.927, 4.927, 5.651], "face": "(10-10)", "cells_in_the_ending": 1, "outer_planes_before_relaxing": "O, Ge at 0.4 Å, O at 0.7 Å, O at 1.7 Å", "on_the_relaxed_bare_face": "each element's outermost atom lies at a depth of 0.0 Å for O and 0.9 Å for Ge", "hse06_gap_eV": 5.43, "r2scan_rvv10_gap_without_spin_orbit_coupling_eV": 4.14, "spin_orbit_coupling_included": true, "bare_ionisation_energy_eV": 9.73, "bare_electron_affinity_eV": 4.29}, "film": {"formula": "BaBr2", "space_group": "Pnma", "lattice_lengths_A": [8.241, 4.939, 9.924], "face": "(001)", "cells_in_the_ending": 1, "outer_planes_before_relaxing": "Br, Ba at 0.5 Å, Br at 1.0 Å, Br at 2.4 Å", "on_the_relaxed_bare_face": "each element's outermost atom lies at a depth of 0.0 Å for Br and 0.7 Å for Ba", "note": "The lattice lengths are the unstrained crystal's, and the bare levels the strained film's.", "hse06_gap_eV": 5.19, "r2scan_rvv10_gap_without_spin_orbit_coupling_eV": 4.68, "spin_orbit_coupling_included": true, "bare_ionisation_energy_eV": 6.68, "bare_electron_affinity_eV": 1.48}, "fit": "2 cells of BaBr₂(001) on 3 of GeO₂(10-10), with [010] along [1-210], in 83.5 Å² and 183 atoms; the film is strained by +2.9% and −0.2% in the plane and −0.9% along its normal", "values": {"valence_offset_eV": 2.22, "conduction_offset_eV": 1.98, "work_of_separation_J_per_m2": 0.32, "shortest_distance_across_A": 2.31, "interface_dipole_eV": -0.83, "alignment": "staggered (type II), with the lower conduction edge in GeO₂ and the higher valence edge in BaBr₂"}, "standard_errors": {}, "definitions": {"valence_offset_eV": "The film's valence edge less the substrate's.", "conduction_offset_eV": "The film's conduction edge less the substrate's.", "work_of_separation_J_per_m2": "The energy to part the interface into two relaxed slabs, with the film still strained.", "shortest_distance_across_A": "The shortest distance between an atom of the substrate and one of the film.", "interface_dipole_eV": "How far joining raises the film's levels against the substrate's, from where a common vacuum level puts them."}, "search": ["the learned potential PET-MAD, with D3's dispersion, relaxed 32 placings of 2 pairs of endings, and has a work of separation of 0.32 J/m² for this one", "GeO₂ ends, before relaxing and in one cell of its face, in O, Ge at 0.4 Å, O at 0.7 Å, O at 1.7 Å", "BaBr₂ ends, before relaxing and in one cell of its face, in Br, Ba at 0.5 Å, Br at 1.0 Å, Br at 2.4 Å"], "other_endings": null, "bonding": "shortest distance across 2.31 Å (Br–Ge, the film's atom first); contacts within 1.17 times their covalent radii and 0.7 Å of both atoms' shortest: Br–Ge 1.2 per nm² at 2.31 Å, Ba–O 4.8 per nm² at 2.58–3.20 Å", "structure": {"cell_A": [[4.927, 0.0, 0.0], [0.0, 16.952, 0.0], [0.0, 0.0, 53.76]], "symbols": "O O Ge Ge O O O Ge O O O Ge Ge O O O Ge O O O Ge Ge O O O Ge O O O Ge Ge O O O Ge O O O Ge Ge O O O Ge O O O Ge Ge O O O Ge O O O Ge Ge O O O Ge O O O Ge Ge O O O Ge O O O Ge Ge O O O Ge O O O Ge Ge O O O Ge O O O Ge Ge O O O Ge O O O Ge Ge O O O Ge O O O Ge Ge O O O Ge O O O Ge Ge O O O Ge O O O Ge Ge O O O Ge O Br Ba Br Br Ba Br Br Ba Br Br Ba Br Br Ba Br Br Ba Br Br Ba Br Br Ba Br Br Ba Br Br Ba Br Br Ba Br Br Ba Br Br Ba Br Br Ba Br Br Ba Br Br Ba Br", "substrate_atoms": 135, "positions_from_the_learned_potential_A": [[1.28, 1.76, 6.91], [1.88, 4.44, 7.31], [3.36, 4.08, 8.05], [1.12, 0.38, 7.79], [4.4, 5.41, 8.16], [3.79, 2.59, 8.74], [1.83, 0.46, 9.46], [2.71, 1.86, 9.96], [1.73, 3.27, 10.32], [3.75, 1.38, 11.27], [4.37, 4.26, 11.63], [1.1, 3.77, 11.87], [3.56, 0.0, 12.32], [1.91, 5.16, 12.56], [1.3, 2.37, 12.91], [4.19, 0.49, 13.88], [0.26, 1.88, 14.23], [4.19, 3.28, 14.58], [1.3, 1.4, 15.55], [1.91, 4.26, 15.9], [3.56, 3.77, 16.14], [1.1, 0.0, 16.59], [4.37, 5.16, 16.83], [3.76, 2.37, 17.18], [1.73, 0.49, 18.15], [2.73, 1.88, 18.5], [1.73, 3.28, 18.85], [3.76, 1.4, 19.82], [4.37, 4.26, 20.17], [1.1, 3.77, 20.4], [3.56, 0.0, 20.86], [1.91, 5.16, 21.09], [1.3, 2.37, 21.44], [4.17, 0.5, 22.42], [0.19, 1.94, 22.72], [4.09, 3.36, 22.88], [0.99, 1.49, 24.2], [1.76, 4.39, 24.26], [3.42, 3.88, 24.38], [1.09, 16.07, 25.98], [4.2, 5.12, 25.3], [3.37, 2.41, 25.39], [1.57, 0.62, 26.77], [1.7, 2.01, 25.69], [0.99, 3.32, 26.63], [1.28, 7.41, 6.91], [1.88, 10.09, 7.31], [3.36, 9.73, 8.05], [1.12, 6.03, 7.79], [4.4, 11.06, 8.16], [3.79, 8.24, 8.74], [1.83, 6.11, 9.46], [2.71, 7.51, 9.96], [1.73, 8.92, 10.32], [3.75, 7.03, 11.27], [4.37, 9.92, 11.63], [1.1, 9.42, 11.87], [3.56, 5.65, 12.32], [1.91, 10.81, 12.56], [1.3, 8.02, 12.91], [4.19, 6.14, 13.88], [0.26, 7.53, 14.23], [4.19, 8.93, 14.58], [1.3, 7.05, 15.55], [1.91, 9.91, 15.9], [3.56, 9.42, 16.14], [1.1, 5.65, 16.59], [4.37, 10.81, 16.83], [3.76, 8.02, 17.18], [1.73, 6.14, 18.15], [2.73, 7.53, 18.5], [1.73, 8.93, 18.85], [3.76, 7.05, 19.82], [4.37, 9.91, 20.17], [1.1, 9.42, 20.4], [3.56, 5.65, 20.86], [1.91, 10.81, 21.09], [1.3, 8.02, 21.44], [4.18, 6.17, 22.41], [0.22, 7.59, 22.76], [4.13, 9.02, 22.97], [1.03, 7.21, 24.24], [1.82, 10.1, 24.13], [3.43, 9.5, 24.48], [0.93, 4.89, 25.75], [4.19, 10.88, 25.25], [3.29, 8.13, 25.54], [1.54, 6.2, 26.68], [1.58, 7.76, 25.84], [0.92, 9.09, 26.66], [1.28, 13.06, 6.91], [1.88, 15.74, 7.31], [3.36, 15.38, 8.05], [1.12, 11.68, 7.79], [4.4, 16.71, 8.16], [3.79, 13.89, 8.74], [1.83, 11.76, 9.46], [2.71, 13.16, 9.96], [1.73, 14.57, 10.32], [3.75, 12.68, 11.27], [4.37, 15.57, 11.63], [1.1, 15.07, 11.87], [3.56, 11.3, 12.32], [1.91, 16.46, 12.56], [1.3, 13.67, 12.91], [4.19, 11.79, 13.88], [0.26, 13.19, 14.23], [4.19, 14.58, 14.58], [1.3, 12.7, 15.55], [1.91, 15.56, 15.9], [3.56, 15.07, 16.14], [1.1, 11.3, 16.59], [4.37, 16.46, 16.83], [3.76, 13.67, 17.18], [1.73, 11.79, 18.15], [2.73, 13.19, 18.5], [1.73, 14.58, 18.85], [3.76, 12.7, 19.82], [4.37, 15.56, 20.17], [1.1, 15.07, 20.4], [3.56, 11.3, 20.86], [1.91, 16.46, 21.09], [1.3, 13.67, 21.44], [4.18, 11.81, 22.41], [0.24, 13.2, 22.74], [4.16, 14.62, 23.05], [1.12, 12.8, 24.2], [1.93, 15.7, 24.48], [3.53, 15.04, 24.6], [0.94, 11.26, 25.07], [4.35, 16.24, 25.57], [3.58, 13.59, 25.63], [1.51, 11.81, 26.67], [2.37, 13.33, 26.84], [1.34, 14.7, 27.05], [3.21, 0.04, 46.85], [0.74, 6.59, 46.13], [0.74, 3.27, 46.12], [3.21, 5.52, 44.46], [3.2, 2.27, 44.17], [0.74, 8.43, 43.5], [0.75, 4.22, 41.94], [3.21, 6.57, 41.45], [3.21, 1.41, 40.96], [0.75, 7.54, 39.6], [0.75, 2.38, 39.11], [3.21, 4.74, 38.62], [3.21, 0.49, 37.02], [0.75, 6.62, 36.53], [0.75, 3.3, 36.04], [3.21, 5.64, 34.68], [3.21, 2.33, 34.19], [0.74, 8.45, 33.7], [0.77, 4.04, 32.24], [3.24, 6.41, 31.53], [3.21, 1.32, 31.17], [0.78, 7.11, 29.7], [0.79, 2.35, 29.34], [3.29, 4.33, 28.98], [3.21, 8.51, 46.85], [0.74, 15.06, 46.13], [0.74, 11.75, 46.12], [3.21, 14.0, 44.46], [3.2, 10.75, 44.17], [0.74, 16.91, 43.5], [0.75, 12.69, 41.94], [3.21, 15.04, 41.45], [3.21, 9.89, 40.96], [0.75, 16.02, 39.6], [0.75, 10.86, 39.11], [3.21, 13.21, 38.62], [3.21, 8.97, 37.02], [0.75, 15.09, 36.53], [0.75, 11.77, 36.04], [3.21, 14.12, 34.68], [3.21, 10.8, 34.19], [0.74, 16.92, 33.7], [0.69, 12.63, 32.05], [3.11, 15.09, 31.66], [3.23, 9.77, 30.97], [0.65, 15.95, 29.8], [0.79, 10.14, 28.88], [3.41, 12.89, 28.87]], "relaxed_positions_A": [[1.28, 1.76, 6.91], [1.88, 4.44, 7.31], [3.36, 4.08, 8.05], [1.12, 0.38, 7.79], [4.4, 5.41, 8.16], [3.79, 2.59, 8.74], [1.83, 0.46, 9.46], [2.71, 1.86, 9.96], [1.73, 3.27, 10.32], [3.75, 1.38, 11.27], [4.37, 4.26, 11.63], [1.1, 3.77, 11.87], [3.56, 0.0, 12.32], [1.91, 5.16, 12.56], [1.3, 2.37, 12.91], [4.19, 0.49, 13.88], [0.26, 1.88, 14.23], [4.19, 3.28, 14.58], [1.3, 1.4, 15.55], [1.91, 4.26, 15.9], [3.56, 3.77, 16.14], [1.1, 0.0, 16.59], [4.37, 5.16, 16.83], [3.76, 2.37, 17.18], [1.73, 0.49, 18.15], [2.73, 1.88, 18.5], [1.73, 3.28, 18.85], [3.76, 1.4, 19.82], [4.37, 4.26, 20.17], [1.1, 3.77, 20.4], [3.56, 0.0, 20.86], [1.91, 5.16, 21.09], [1.3, 2.37, 21.44], [4.17, 0.51, 22.41], [0.18, 1.95, 22.72], [4.08, 3.37, 22.86], [1.0, 1.5, 24.18], [1.76, 4.43, 24.24], [3.42, 3.91, 24.37], [1.1, 16.08, 25.97], [4.2, 5.16, 25.26], [3.37, 2.43, 25.37], [1.58, 0.63, 26.75], [1.7, 2.03, 25.68], [0.98, 3.34, 26.6], [1.28, 7.41, 6.91], [1.88, 10.09, 7.31], [3.36, 9.73, 8.05], [1.12, 6.03, 7.79], [4.4, 11.06, 8.16], [3.79, 8.24, 8.74], [1.83, 6.11, 9.46], [2.71, 7.51, 9.96], [1.73, 8.92, 10.32], [3.75, 7.03, 11.27], [4.37, 9.92, 11.63], [1.1, 9.42, 11.87], [3.56, 5.65, 12.32], [1.91, 10.81, 12.56], [1.3, 8.02, 12.91], [4.19, 6.14, 13.88], [0.26, 7.53, 14.23], [4.19, 8.93, 14.58], [1.3, 7.05, 15.55], [1.91, 9.91, 15.9], [3.56, 9.42, 16.14], [1.1, 5.65, 16.59], [4.37, 10.81, 16.83], [3.76, 8.02, 17.18], [1.73, 6.14, 18.15], [2.73, 7.53, 18.5], [1.73, 8.93, 18.85], [3.76, 7.05, 19.82], [4.37, 9.91, 20.17], [1.1, 9.42, 20.4], [3.56, 5.65, 20.86], [1.91, 10.81, 21.09], [1.3, 8.02, 21.44], [4.19, 6.17, 22.4], [0.21, 7.6, 22.76], [4.11, 9.02, 22.93], [1.04, 7.22, 24.22], [1.81, 10.12, 24.06], [3.42, 9.53, 24.44], [0.93, 4.92, 25.74], [4.16, 10.91, 25.21], [3.29, 8.15, 25.51], [1.51, 6.26, 26.66], [1.57, 7.81, 25.82], [0.94, 9.22, 26.54], [1.28, 13.06, 6.91], [1.88, 15.74, 7.31], [3.36, 15.38, 8.05], [1.12, 11.68, 7.79], [4.4, 16.71, 8.16], [3.79, 13.89, 8.74], [1.83, 11.76, 9.46], [2.71, 13.16, 9.96], [1.73, 14.57, 10.32], [3.75, 12.68, 11.27], [4.37, 15.57, 11.63], [1.1, 15.07, 11.87], [3.56, 11.3, 12.32], [1.91, 16.46, 12.56], [1.3, 13.67, 12.91], [4.19, 11.79, 13.88], [0.26, 13.19, 14.23], [4.19, 14.58, 14.58], [1.3, 12.7, 15.55], [1.91, 15.56, 15.9], [3.56, 15.07, 16.14], [1.1, 11.3, 16.59], [4.37, 16.46, 16.83], [3.76, 13.67, 17.18], [1.73, 11.79, 18.15], [2.73, 13.19, 18.5], [1.73, 14.58, 18.85], [3.76, 12.7, 19.82], [4.37, 15.56, 20.17], [1.1, 15.07, 20.4], [3.56, 11.3, 20.86], [1.91, 16.46, 21.09], [1.3, 13.67, 21.44], [4.18, 11.81, 22.4], [0.27, 13.18, 22.77], [4.18, 14.61, 23.05], [1.13, 12.76, 24.22], [1.93, 15.71, 24.46], [3.54, 15.04, 24.59], [0.95, 11.2, 25.12], [4.36, 16.25, 25.56], [3.6, 13.59, 25.61], [1.52, 11.82, 26.69], [2.4, 13.33, 26.83], [1.36, 14.71, 27.03], [3.2, 0.01, 46.77], [0.74, 6.56, 46.05], [0.74, 3.25, 46.04], [3.2, 5.5, 44.38], [3.2, 2.25, 44.09], [0.74, 8.41, 43.42], [0.75, 4.19, 41.86], [3.21, 6.54, 41.37], [3.21, 1.38, 40.88], [0.75, 7.51, 39.52], [0.75, 2.36, 39.03], [3.21, 4.71, 38.54], [3.21, 0.47, 36.94], [0.74, 6.59, 36.45], [0.75, 3.27, 35.96], [3.21, 5.62, 34.6], [3.21, 2.3, 34.11], [0.74, 8.42, 33.62], [0.76, 4.08, 32.15], [3.22, 6.41, 31.49], [3.2, 1.35, 31.09], [0.76, 7.16, 29.62], [0.76, 2.36, 29.31], [3.28, 4.34, 28.85], [3.2, 8.49, 46.77], [0.74, 15.04, 46.05], [0.74, 11.72, 46.04], [3.2, 13.97, 44.38], [3.2, 10.72, 44.09], [0.74, 16.88, 43.42], [0.75, 12.67, 41.86], [3.21, 15.02, 41.37], [3.21, 9.86, 40.88], [0.75, 15.99, 39.52], [0.75, 10.83, 39.03], [3.21, 13.19, 38.54], [3.21, 8.94, 36.94], [0.74, 15.07, 36.45], [0.75, 11.75, 35.96], [3.21, 14.09, 34.6], [3.21, 10.78, 34.11], [0.74, 16.9, 33.62], [0.69, 12.63, 31.86], [3.09, 15.14, 31.62], [3.23, 9.75, 30.91], [0.63, 15.98, 29.72], [0.8, 10.21, 28.92], [3.45, 12.92, 28.85]], "largest_force_eV_per_A": 0.048}, "notes_on_the_results": {"warnings": ["Alone, the slab of GeO₂ has states deep in its gap, as a face that isn't fully reconstructed does. Its bare levels, the dipole and the work may therefore be far from a real surface's, and so may the line-up where the crystals hardly bond.", "The joined cell has rearranged, moving an atom of Ge in GeO₂ by 1.7 Å, and another search could end elsewhere.", "Alone, the slab of GeO₂ has rearranged, moving an atom of Ge by 1.6 Å, much as in the joined cell. Its bare levels are that slab's, and the work is measured against it.", "The comparison with measurements ranked the pairs of endings by their works of separation less the learned potential's costs of cutting their faces, and wasn't repeated with this ranking."], "why_null": "Values of other_endings that aren't known to be sound are left out."}, "run_times": ["structure search with the learned potential PET-MAD and D3 (183 atoms): 888 s on 16 vCPUs (AMD EPYC).", "r²SCAN+rVV10 potentials and edges of a bulk crystal in our DFT code, 2 runs (9 to 12 atoms): 4 to 6 s each on 16 vCPUs (AMD EPYC).", "HSE06 band edges of a bulk crystal in our DFT code, 2 runs (9 to 12 atoms): 9 to 11 s each on 16 vCPUs (AMD EPYC, Intel Xeon).", "r²SCAN+rVV10 relaxation of a slab in our DFT code, 5 runs (48 to 183 atoms): 22 to 1,037 s each on 16 vCPUs (AMD EPYC).", "r²SCAN+rVV10 single point of a slab in our DFT code, 5 runs (48 to 183 atoms): 20 to 301 s each on 16 vCPUs (AMD EPYC).", "r²SCAN+rVV10 single points of two or three slabs that differ in their far faces, for the ranking, in our DFT code (45 to 54 atoms): 182 s on 16 vCPUs (Intel Xeon).", "HSE06 band edges of GeO₂, at listed points and over the zone, in our DFT code (9 atoms): 12 s on 16 vCPUs (Intel Xeon).", "HSE06 band edges of BaBr₂, at listed points and over the zone, in our DFT code (12 atoms): 16 s on 16 vCPUs (Intel Xeon)."]}